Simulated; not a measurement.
{"series": "Ordered monolayers: R–SH → RS* + ½ H₂; bare Cu(110); 5.58 molecules per nm²", "what_changes": "the tail", "about": "These values are gathered from the members' own records, and the series may have further members that aren't given here. A pair of members is compared in the methods that have both. The methods disagree on it if two put it in opposite orders, each by more than any stated margin, and it's otherwise too close to tell if one is within that margin. Signs are counted likewise. A percentage is null where the mean size is within the margin. Agreement between methods doesn't show that they're right.", "quantities": [{"quantity": "the energy of the equation, per molecule, in eV", "methods_and_checks": ["Plane-wave PAW DFT in VASP 6.6.1, at 0 K with no vibrations. rev-vdW-DF2 relaxed the structures, and r²SCAN+rVV10, optB88-vdW and BEEF-vdW are single points on those. This slab is thin: in single points with six more planes, two layers bound about 0.05 eV (2 to 5%) more weakly, and their changes of work function were up to 0.1 eV more negative, which is a third of the smaller. These calculations missed our marks against measured monolayers, as their changes of work function are off by 69 to 87%, mostly too negative, and their energies are unchecked. A second, harder search of 55 random layers found a packing over 0.1 eV lower for 3 of them, by up to 0.3 eV (16%). It moved their changes of work function, which depend strongly on the packing, by about 0.14 eV (12%) on average, and by up to 1.6 eV."], "members": [{"member": "R = butyl", "rev-vdW-DF2": -1.75, "r²SCAN+rVV10": -1.98, "optB88-vdW": -1.89, "BEEF-vdW": -1.32}, {"member": "R = octyl", "rev-vdW-DF2": -2.08, "r²SCAN+rVV10": -2.33, "optB88-vdW": -2.37, "BEEF-vdW": -1.54}, {"member": "R = dodecyl", "rev-vdW-DF2": -2.41, "r²SCAN+rVV10": -2.65, "optB88-vdW": -2.82, "BEEF-vdW": -1.81}, {"member": "R = octadecyl", "rev-vdW-DF2": -2.83, "r²SCAN+rVV10": -3.1, "optB88-vdW": -3.46, "BEEF-vdW": -1.94}], "agreement": {"margin": 0.1, "all methods": {"on_each_member's_sign": {"agree": 4, "disagree": 0}, "on_each_pair's_order": {"agree": 6, "disagree": 0}}, "r²SCAN+rVV10 against rev-vdW-DF2": {"on_each_member's_sign": {"agree": 4, "disagree": 0}, "on_each_pair's_order": {"agree": 6, "disagree": 0}, "mean_difference": -0.247, "mean_absolute_difference_as_percent_of_the_mean_size": 10.9, "mean_absolute_difference_in_changes_between_members_as_percent_of_their_mean_size": 3.6}, "optB88-vdW against rev-vdW-DF2": {"on_each_member's_sign": {"agree": 4, "disagree": 0}, "on_each_pair's_order": {"agree": 6, "disagree": 0}, "mean_difference": -0.367, "mean_absolute_difference_as_percent_of_the_mean_size": 16.2, "mean_absolute_difference_in_changes_between_members_as_percent_of_their_mean_size": 44.5}, "BEEF-vdW against rev-vdW-DF2": {"on_each_member's_sign": {"agree": 4, "disagree": 0}, "on_each_pair's_order": {"agree": 6, "disagree": 0}, "mean_difference": 0.615, "mean_absolute_difference_as_percent_of_the_mean_size": 27.1, "mean_absolute_difference_in_changes_between_members_as_percent_of_their_mean_size": 40.3}}}, {"quantity": "the change of work function, in eV", "methods_and_checks": ["Plane-wave PAW DFT in VASP 6.6.1, at 0 K with no vibrations. rev-vdW-DF2 relaxed the structures, and r²SCAN+rVV10, optB88-vdW and BEEF-vdW are single points on those. This slab is thin: in single points with six more planes, two layers bound about 0.05 eV (2 to 5%) more weakly, and their changes of work function were up to 0.1 eV more negative, which is a third of the smaller. These calculations missed our marks against measured monolayers, as their changes of work function are off by 69 to 87%, mostly too negative, and their energies are unchecked. A second, harder search of 55 random layers found a packing over 0.1 eV lower for 3 of them, by up to 0.3 eV (16%). It moved their changes of work function, which depend strongly on the packing, by about 0.14 eV (12%) on average, and by up to 1.6 eV."], "members": [{"member": "R = butyl", "rev-vdW-DF2": -0.71, "r²SCAN+rVV10": -0.63, "optB88-vdW": -0.68, "BEEF-vdW": -0.51}, {"member": "R = octyl", "rev-vdW-DF2": -0.71, "r²SCAN+rVV10": -0.63, "optB88-vdW": -0.68, "BEEF-vdW": -0.52}, {"member": "R = dodecyl", "rev-vdW-DF2": -0.73, "r²SCAN+rVV10": -0.66, "optB88-vdW": -0.7, "BEEF-vdW": -0.53}, {"member": "R = octadecyl", "rev-vdW-DF2": -0.98, "r²SCAN+rVV10": -0.94, "optB88-vdW": -0.97, "BEEF-vdW": -0.8}], "agreement": {"margin": 0.3, "all methods": {"on_each_member's_sign": {"agree": 4, "disagree": 0}, "on_each_pair's_order": {"agree": 0, "disagree": 0, "too_close_to_tell": 6}}, "r²SCAN+rVV10 against rev-vdW-DF2": {"on_each_member's_sign": {"agree": 4, "disagree": 0}, "on_each_pair's_order": {"agree": 0, "disagree": 0, "too_close_to_tell": 6}, "mean_difference": 0.0675, "mean_absolute_difference_as_percent_of_the_mean_size": 8.6, "mean_absolute_difference_in_changes_between_members_as_percent_of_their_mean_size": null}, "optB88-vdW against rev-vdW-DF2": {"on_each_member's_sign": {"agree": 4, "disagree": 0}, "on_each_pair's_order": {"agree": 0, "disagree": 0, "too_close_to_tell": 6}, "mean_difference": 0.025, "mean_absolute_difference_as_percent_of_the_mean_size": 3.2, "mean_absolute_difference_in_changes_between_members_as_percent_of_their_mean_size": null}, "BEEF-vdW against rev-vdW-DF2": {"on_each_member's_sign": {"agree": 4, "disagree": 0}, "on_each_pair's_order": {"agree": 0, "disagree": 0, "too_close_to_tell": 6}, "mean_difference": 0.192, "mean_absolute_difference_as_percent_of_the_mean_size": 24.6, "mean_absolute_difference_in_changes_between_members_as_percent_of_their_mean_size": null}}}]}